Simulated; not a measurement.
{"material": "F-43m InAs(110) on P6₃/mmc Na₃P(0001)", "family": "junctions of semiconductors and insulators", "design": {"substrate": "Na3P", "film": "InAs", "fit": 1}, "method": "One abrupt interface between two stoichiometric slabs in vacuum, at 0 K, with the film strained to the substrate. Indices are on the axes of each space group's standard setting. Each crystal was relaxed beforehand in r²SCAN+rVV10 in VASP. The learned potential PET-MAD ranked its faces and endings, and with D3 chose the arrangement, and but for magnetic metals and some other magnets set the film's thinning and inner displacements and each slab's far face, which DFT holds as they are. r²SCAN+rVV10 in our DFT code (PAW, 480 eV, dipole correction) relaxed up to 6 Å on each side of the interface, and the same atoms of each slab alone, for up to three pairs of endings. The values are those of the pair with the highest work of separation less the cost of its two cuts, which is the potential's less what the bare slabs gain in DFT. Band edges are those of the unstrained bulk crystals in HSE06, plus any spin–orbit shift, lined up by the atoms' potentials in each slab's middle, and followed to the interface along any field there. The spin–orbit shifts of InAs are HSE06's own, on that build. They're how far the whole zone's edges move, against the mean potential, when the coupling is turned on.", "check_against_measurements": {"summary": "The valence offsets were compared with published measurements on 103 pairs, whatever face was measured, and the conduction offsets on 40, many of them derived from measured gaps. They were 0.91 and 0.93 eV off (root mean square). Half of the valence offsets were within 0.38 eV, but 19 missed by over 1 eV, and the worst by 3.9 eV. Sorted afterwards, those with a face that is said to be made neutral by a partly filled plane, or with a warning of a field, did no better than predicting no change, and those with a gap of over 6 eV were about 1.2 eV off. The work and the dipole are unchecked. About a fifth of the library was added after this comparison: most of its magnets, ordered alloys and semimetals, every crystal of over 24 atoms, and those with Pr, Nd or a noble gas.", "properties": {"valence offset": {"bar": "missed, with a mean error in a change of 0.92 eV, against a bar of 0.35 and 1.76 for predicting no change", "least_change_taken_as_resolved": "0.95 eV"}, "conduction offset": {"bar": "missed, with a mean error in a change of 0.70 eV, against a bar of 0.35 and 1.42 for predicting no change", "least_change_taken_as_resolved": "0.95 eV"}}}, "known_limit": "Our DFT code often warns that a k-mesh, which is shifted off Γ, lacks the crystal's symmetry. For 107 bulk crystals with that warning, the HSE06 gaps were within 0.1 eV of VASP's. Its effect on the slabs is untested.", "warnings": ["Nothing tests how far the two crystals would react in time, or whether this interface could be grown. Other faces, endings or oxygen contents can give very different values."], "caution": "Some of these results are doubtful; see the notes after them.", "substrate": {"formula": "Na3P", "space_group": "P6_3/mmc", "lattice_lengths_A": [4.899, 4.899, 8.735], "face": "(0001)", "cells_in_the_ending": 1, "outer_planes_before_relaxing": "Na, NaP at 1.5 Å, Na at 2.9 Å", "on_the_relaxed_bare_face": "each element's outermost atom lies at a depth of 0.0 Å for Na and 1.4 Å for P", "hse06_gap_eV": 1.16, "r2scan_rvv10_gap_without_spin_orbit_coupling_eV": 1.0, "spin_orbit_coupling_included": false, "bare_ionisation_energy_eV": 2.99, "bare_electron_affinity_eV": 1.84}, "film": {"formula": "InAs", "space_group": "F-43m", "lattice_lengths_A": [6.088, 6.088, 6.088], "face": "(110)", "cells_in_the_ending": 1, "outer_planes_before_relaxing": "InAs, InAs at 2.2 Å", "on_the_relaxed_bare_face": "each element's outermost atom lies at a depth of 0.0 Å for As and 0.7 Å for In", "note": "The lattice lengths are the unstrained crystal's, and the bare levels the strained film's.", "hse06_gap_eV": 0.27, "r2scan_rvv10_gap_without_spin_orbit_coupling_eV": 0.12, "spin_orbit_coupling_included": true, "bare_ionisation_energy_eV": 5.11, "bare_electron_affinity_eV": 4.84}, "fit": "4 cells of InAs(110) on 5 of Na₃P(0001), with [1-10] along [1-100], in 103.9 Å² and 208 atoms; the film is strained by +0.6% and −1.4% in the plane and +0.1% along its normal", "values": {"valence_offset_eV": 0.14, "conduction_offset_eV": -0.75, "work_of_separation_J_per_m2": 0.76, "shortest_distance_across_A": 2.53, "interface_dipole_eV": 2.25, "alignment": "between types I and II, as the two valence edges are nearly level"}, "standard_errors": {"valence_offset_eV": 0.2, "conduction_offset_eV": 0.2, "interface_dipole_eV": 0.2}, "definitions": {"valence_offset_eV": "The film's valence edge less the substrate's.", "conduction_offset_eV": "The film's conduction edge less the substrate's.", "work_of_separation_J_per_m2": "The energy to part the interface into two relaxed slabs, with the film still strained.", "shortest_distance_across_A": "The shortest distance between an atom of the substrate and one of the film.", "interface_dipole_eV": "How far joining raises the film's levels against the substrate's, from where a common vacuum level puts them.", "standard_errors": "Rough allowances for tied endings, a field in a slab, charge in r²SCAN's bands or a semimetal's gap on the k-mesh. They aren't statistical, and leave out the method's own error."}, "search": ["the learned potential PET-MAD, with D3's dispersion, relaxed 32 placings, and has a work of separation of 0.81 J/m² for this one", "Na₃P ends, before relaxing and in one cell of its face, in Na, NaP at 1.5 Å, Na at 2.9 Å", "InAs ends, before relaxing and in one cell of its face, in InAs, InAs at 2.2 Å"], "other_endings": [], "bonding": "shortest distance across 2.53 Å (In–P, the film's atom first); contacts within 1.17 times their covalent radii and 0.7 Å of both atoms' shortest: In–P 2.9 per nm² at 2.53–2.65 Å, As–Na 13.5 per nm² at 2.75–3.14 Å, In–Na 6.7 per nm² at 3.01–3.54 Å", "structure": {"cell_A": [[0.0, 8.485, 0.0], [-12.248, -4.243, 0.0], [0.0, 0.0, 61.44]], "symbols": "Na Na P Na Na Na P Na Na Na P Na Na Na P Na Na Na P Na Na Na P Na Na Na P Na Na Na P Na Na Na P Na Na Na P Na Na Na P Na Na Na P Na Na Na P Na Na Na P Na Na Na P Na Na Na P Na Na Na P Na Na Na P Na Na Na P Na Na Na P Na Na Na P Na Na Na P Na Na Na P Na Na Na P Na Na Na P Na Na Na P Na Na Na P Na Na Na P Na Na Na P Na Na Na P Na In As In As In As In As In As In As In As In As In As In As In As In As In As In As In As In As In As In As In As In As In As In As In As In As In As In As In As In As In As In As In As In As In As In As In As In As In As In As In As In As In As In As In As In As", "substrate_atoms": 120, "positions_from_the_learned_potential_A": [[-7.35, 1.42, 6.68], [-9.8, 0.0, 8.17], [-9.8, 2.83, 8.1], [-7.36, 1.41, 9.61], [-9.81, 2.83, 11.0], [-9.8, -0.0, 12.48], [-7.35, 1.41, 12.48], [-9.8, 2.83, 13.95], [-7.35, 1.41, 15.37], [-9.8, -0.0, 16.84], [-9.8, 2.83, 16.84], [-7.35, 1.41, 18.31], [-9.8, 2.83, 19.74], [-9.8, -0.0, 21.21], [-7.35, 1.41, 21.21], [-9.8, 2.83, 22.68], [-7.35, 1.41, 24.11], [-9.8, -0.0, 25.58], [-9.8, 2.83, 25.58], [-7.36, 1.25, 27.17], [-9.68, 2.95, 28.44], [-10.05, -0.16, 30.32], [-7.61, 1.43, 30.17], [-9.85, 2.8, 31.29], [-2.45, 1.42, 6.68], [-4.9, 0.0, 8.17], [-4.9, 2.83, 8.1], [-2.46, 1.41, 9.61], [-4.91, 2.83, 11.0], [-4.9, -0.0, 12.48], [-2.45, 1.41, 12.48], [-4.9, 2.83, 13.95], [-2.45, 1.41, 15.37], [-4.9, -0.0, 16.84], [-4.9, 2.83, 16.84], [-2.45, 1.41, 18.31], [-4.9, 2.83, 19.74], [-4.9, -0.0, 21.21], [-2.45, 1.41, 21.21], [-4.9, 2.83, 22.68], [-2.45, 1.41, 24.11], [-4.9, -0.0, 25.58], [-4.9, 2.83, 25.58], [-2.35, 1.44, 27.14], [-4.93, 3.18, 28.5], [-4.99, 0.18, 29.84], [-2.37, 1.4, 30.31], [-4.09, 1.74, 32.41], [-4.9, 5.66, 6.68], [-7.35, 4.24, 8.17], [-7.35, -1.41, 8.1], [-4.91, 5.65, 9.61], [-7.36, -1.41, 11.0], [-7.35, 4.24, 12.48], [-4.9, 5.66, 12.48], [-7.35, -1.41, 13.95], [-4.9, 5.66, 15.37], [-7.35, 4.24, 16.84], [-7.35, -1.41, 16.84], [-4.9, 5.66, 18.31], [-7.35, -1.41, 19.74], [-7.35, 4.24, 21.21], [-4.9, 5.66, 21.21], [-7.35, -1.41, 22.68], [-4.9, 5.66, 24.11], [-7.35, 4.24, 25.58], [-7.35, -1.41, 25.58], [-4.78, 5.77, 26.86], [-7.37, -1.99, 28.24], [-7.06, 4.19, 30.39], [-4.92, 5.86, 29.55], [-7.24, -1.32, 30.9], [-9.8, -2.82, 6.68], [-12.25, 4.24, 8.17], [-0.0, 2.83, 8.1], [-9.81, -2.83, 9.61], [-0.01, 2.83, 11.0], [0.0, 0.0, 12.48], [-9.8, -2.83, 12.48], [0.0, 2.83, 13.95], [-9.8, -2.83, 15.37], [0.0, 0.0, 16.84], [0.0, 2.83, 16.84], [-9.8, -2.83, 18.31], [0.0, 2.83, 19.74], [0.0, 0.0, 21.21], [-9.8, -2.83, 21.21], [0.0, 2.83, 22.68], [-9.8, -2.83, 24.11], [0.0, 0.0, 25.58], [0.0, 2.83, 25.58], [-10.02, -2.75, 27.03], [-0.09, 2.85, 29.04], [-12.18, 4.24, 30.16], [-9.58, -2.96, 29.75], [-9.83, -2.76, 32.47], [-12.25, 1.42, 6.68], [-2.45, 4.24, 8.17], [-2.45, 7.07, 8.1], [-0.01, 5.65, 9.61], [-2.46, 7.07, 11.0], [-2.45, 4.24, 12.48], [0.0, 5.66, 12.48], [-2.45, 7.07, 13.95], [0.0, 5.66, 15.37], [-2.45, 4.24, 16.84], [-2.45, 7.07, 16.84], [0.0, 5.66, 18.31], [-2.45, 7.07, 19.74], [-2.45, 4.24, 21.21], [0.0, 5.66, 21.21], [-2.45, 7.07, 22.68], [0.0, 5.66, 24.11], [-2.45, 4.24, 25.58], [-2.45, 7.07, 25.58], [-0.02, 5.58, 27.04], [-2.48, 6.97, 28.59], [-2.71, 4.22, 30.41], [-0.24, 5.7, 29.83], [-3.44, 6.9, 31.81], [-0.7, 1.65, 54.02], [-11.64, 3.77, 54.76], [-10.33, 3.77, 52.44], [-8.79, -2.59, 52.32], [-1.12, 1.65, 50.17], [-11.81, 3.77, 50.22], [-10.32, 3.76, 48.05], [-8.78, -2.6, 48.05], [-7.26, 1.64, 45.89], [-11.84, 3.76, 45.89], [-10.32, 3.76, 43.73], [-8.78, 1.64, 43.73], [-1.14, 1.64, 41.58], [-11.84, 3.76, 41.58], [-10.32, 3.76, 39.42], [-8.78, -2.6, 39.42], [-1.17, 1.66, 37.23], [-11.94, 3.75, 37.36], [-10.42, 3.66, 35.28], [-8.93, -2.62, 35.4], [-1.09, 1.68, 32.67], [-11.78, 3.83, 33.09], [-6.82, 5.89, 54.02], [-5.51, 3.77, 54.76], [-4.21, 3.77, 52.44], [-2.66, 5.89, 52.32], [-7.24, 5.89, 50.17], [-5.68, 3.77, 50.22], [-4.2, 3.76, 48.05], [-2.65, 5.88, 48.05], [-1.14, 1.64, 45.89], [-5.72, 3.76, 45.89], [-4.2, 3.76, 43.73], [-2.65, 1.64, 43.73], [-7.26, 5.88, 41.58], [-5.72, 3.76, 41.58], [-4.2, 3.76, 39.42], [-2.65, 5.88, 39.42], [-7.16, 5.88, 37.4], [-5.68, 3.73, 37.26], [-4.14, 3.83, 35.12], [-2.5, 5.86, 34.78], [-6.89, 5.89, 33.86], [-5.68, 3.87, 32.92], [-0.7, 5.89, 54.02], [-11.64, -0.47, 54.76], [-10.33, -0.47, 52.44], [-8.79, 1.65, 52.32], [-1.12, 5.89, 50.17], [-11.81, -0.48, 50.22], [-10.32, -0.48, 48.05], [-8.78, 1.64, 48.05], [-7.26, 5.88, 45.89], [-11.84, -0.48, 45.89], [-10.32, -0.48, 43.73], [-8.78, -2.6, 43.73], [-1.14, 5.88, 41.58], [-11.84, -0.48, 41.58], [-10.32, -0.48, 39.42], [-8.78, 1.64, 39.42], [-1.26, 5.89, 37.16], [-11.91, -0.44, 37.33], [-10.43, -0.43, 35.22], [-8.8, 1.63, 35.01], [-0.46, 5.79, 32.4], [-11.53, -0.65, 32.89], [-6.82, 1.65, 54.02], [-5.51, -0.47, 54.76], [-4.21, -0.47, 52.44], [-2.66, 1.65, 52.32], [-7.24, 1.65, 50.17], [-5.68, -0.48, 50.22], [-4.2, -0.48, 48.05], [-2.65, 1.64, 48.05], [-1.14, 5.88, 45.89], [-5.72, -0.48, 45.89], [-4.2, -0.48, 43.73], [-2.65, 5.88, 43.73], [-7.26, 1.64, 41.58], [-5.72, -0.48, 41.58], [-4.2, -0.48, 39.42], [-2.65, 1.64, 39.42], [-7.29, 1.64, 37.21], [-5.68, -0.46, 37.27], [-4.04, -0.51, 35.21], [-2.59, 1.69, 34.97], [-7.25, 1.67, 32.79], [-5.7, -0.45, 33.13]], "relaxed_positions_A": [[-7.35, 1.42, 6.68], [-9.8, 0.0, 8.17], [-9.8, 2.83, 8.1], [-7.36, 1.41, 9.61], [-9.81, 2.83, 11.0], [-9.8, 0.0, 12.48], [-7.35, 1.41, 12.48], [-9.8, 2.83, 13.95], [-7.35, 1.41, 15.37], [-9.8, 0.0, 16.84], [-9.8, 2.83, 16.84], [-7.35, 1.41, 18.31], [-9.8, 2.83, 19.74], [-9.8, 0.0, 21.21], [-7.35, 1.41, 21.21], [-9.8, 2.83, 22.68], [-7.35, 1.41, 24.11], [-9.8, 0.0, 25.58], [-9.8, 2.83, 25.58], [-7.33, 1.25, 27.17], [-9.67, 2.92, 28.43], [-10.0, -0.17, 30.43], [-7.55, 1.4, 30.3], [-9.78, 2.91, 31.28], [-2.45, 1.42, 6.68], [-4.9, 0.0, 8.17], [-4.9, 2.83, 8.1], [-2.46, 1.41, 9.61], [-4.91, 2.83, 11.0], [-4.9, 0.0, 12.48], [-2.45, 1.41, 12.48], [-4.9, 2.83, 13.95], [-2.45, 1.41, 15.37], [-4.9, 0.0, 16.84], [-4.9, 2.83, 16.84], [-2.45, 1.41, 18.31], [-4.9, 2.83, 19.74], [-4.9, 0.0, 21.21], [-2.45, 1.41, 21.21], [-4.9, 2.83, 22.68], [-2.45, 1.41, 24.11], [-4.9, 0.0, 25.58], [-4.9, 2.83, 25.58], [-2.38, 1.43, 27.12], [-4.89, 3.12, 28.53], [-4.85, 0.08, 30.06], [-2.31, 1.5, 30.31], [-4.15, 1.83, 32.38], [-4.9, 5.66, 6.68], [-7.35, 4.24, 8.17], [-7.35, -1.41, 8.1], [-4.91, 5.65, 9.61], [-7.36, -1.41, 11.0], [-7.35, 4.24, 12.48], [-4.9, 5.66, 12.48], [-7.35, -1.41, 13.95], [-4.9, 5.66, 15.37], [-7.35, 4.24, 16.84], [-7.35, -1.41, 16.84], [-4.9, 5.66, 18.31], [-7.35, -1.41, 19.74], [-7.35, 4.24, 21.21], [-4.9, 5.66, 21.21], [-7.35, -1.41, 22.68], [-4.9, 5.66, 24.11], [-7.35, 4.24, 25.58], [-7.35, -1.41, 25.58], [-4.74, 5.76, 26.89], [-7.3, -1.94, 28.27], [-6.98, 4.16, 30.44], [-4.85, 5.81, 29.57], [-7.19, -1.4, 30.97], [-9.8, -2.82, 6.68], [-12.25, 4.24, 8.17], [-0.0, 2.83, 8.1], [-9.81, -2.83, 9.61], [-0.01, 2.83, 11.0], [0.0, 0.0, 12.48], [-9.8, -2.83, 12.48], [0.0, 2.83, 13.95], [-9.8, -2.83, 15.37], [0.0, 0.0, 16.84], [0.0, 2.83, 16.84], [-9.8, -2.83, 18.31], [0.0, 2.83, 19.74], [0.0, 0.0, 21.21], [-9.8, -2.83, 21.21], [0.0, 2.83, 22.68], [-9.8, -2.83, 24.11], [0.0, 0.0, 25.58], [0.0, 2.83, 25.58], [-9.92, -2.78, 27.01], [0.05, 2.88, 28.82], [-12.12, 4.33, 30.16], [-9.5, -2.95, 29.77], [-9.86, -2.71, 32.5], [-12.25, 1.42, 6.68], [-2.45, 4.24, 8.17], [-2.45, 7.07, 8.1], [-0.01, 5.65, 9.61], [-2.46, 7.07, 11.0], [-2.45, 4.24, 12.48], [0.0, 5.66, 12.48], [-2.45, 7.07, 13.95], [0.0, 5.66, 15.37], [-2.45, 4.24, 16.84], [-2.45, 7.07, 16.84], [0.0, 5.66, 18.31], [-2.45, 7.07, 19.74], [-2.45, 4.24, 21.21], [0.0, 5.66, 21.21], [-2.45, 7.07, 22.68], [0.0, 5.66, 24.11], [-2.45, 4.24, 25.58], [-2.45, 7.07, 25.58], [-0.04, 5.66, 26.98], [-2.43, 7.07, 28.71], [-2.5, 4.28, 30.14], [-0.04, 5.77, 29.74], [-3.97, 6.08, 32.21], [-0.79, 1.66, 54.17], [-11.72, 3.78, 54.91], [-10.42, 3.78, 52.6], [-8.88, -2.58, 52.48], [-1.21, 1.66, 50.32], [-11.9, 3.78, 50.38], [-10.41, 3.77, 48.2], [-8.87, -2.59, 48.2], [-7.35, 1.65, 46.05], [-11.93, 3.77, 46.05], [-10.41, 3.77, 43.89], [-8.87, 1.65, 43.89], [-1.23, 1.65, 41.74], [-11.93, 3.77, 41.74], [-10.41, 3.77, 39.58], [-8.87, -2.59, 39.58], [-1.26, 1.67, 37.35], [-12.01, 3.75, 37.5], [-10.51, 3.66, 35.39], [-9.05, -2.59, 35.54], [-1.16, 1.67, 32.69], [-11.82, 3.85, 33.15], [-6.91, 5.9, 54.17], [-5.6, 3.78, 54.91], [-4.3, 3.78, 52.6], [-2.75, 5.9, 52.48], [-7.33, 5.9, 50.32], [-5.77, 3.78, 50.38], [-4.29, 3.77, 48.2], [-2.74, 5.9, 48.2], [-1.23, 1.65, 46.05], [-5.8, 3.77, 46.05], [-4.29, 3.77, 43.89], [-2.74, 1.65, 43.89], [-7.35, 5.9, 41.74], [-5.8, 3.77, 41.74], [-4.29, 3.77, 39.58], [-2.74, 5.9, 39.58], [-7.26, 5.89, 37.53], [-5.78, 3.74, 37.43], [-4.2, 3.85, 35.32], [-2.55, 5.87, 34.96], [-6.97, 5.96, 34.06], [-5.82, 3.88, 33.16], [-0.79, 5.9, 54.17], [-11.72, -0.46, 54.91], [-10.42, -0.46, 52.6], [-8.88, 1.66, 52.48], [-1.21, 5.9, 50.32], [-11.9, -0.46, 50.38], [-10.41, -0.47, 48.2], [-8.87, 1.65, 48.2], [-7.35, 5.9, 46.05], [-11.93, -0.47, 46.05], [-10.41, -0.47, 43.89], [-8.87, -2.59, 43.89], [-1.23, 5.9, 41.74], [-11.93, -0.47, 41.74], [-10.41, -0.47, 39.58], [-8.87, 1.65, 39.58], [-1.35, 5.9, 37.32], [-12.0, -0.43, 37.49], [-10.55, -0.39, 35.34], [-8.87, 1.63, 35.15], [-0.36, 5.83, 32.25], [-11.63, -0.64, 33.0], [-6.91, 1.66, 54.17], [-5.6, -0.46, 54.91], [-4.3, -0.46, 52.6], [-2.75, 1.66, 52.48], [-7.33, 1.66, 50.32], [-5.77, -0.46, 50.38], [-4.29, -0.47, 48.2], [-2.74, 1.65, 48.2], [-1.23, 5.9, 46.05], [-5.8, -0.47, 46.05], [-4.29, -0.47, 43.89], [-2.74, 5.9, 43.89], [-7.35, 1.65, 41.74], [-5.8, -0.47, 41.74], [-4.29, -0.47, 39.58], [-2.74, 1.65, 39.58], [-7.37, 1.64, 37.36], [-5.76, -0.45, 37.42], [-4.09, -0.51, 35.36], [-2.66, 1.7, 35.07], [-7.32, 1.65, 32.92], [-5.73, -0.43, 33.26]], "largest_force_eV_per_A": 0.061}, "notes_on_the_results": {"warnings": ["In r²SCAN's narrower gaps the two crystals' bands overlap, so charge that passes between them may make the offsets too small.", "The joined cell has rearranged, moving an atom of Na in Na₃P by 2.9 Å and an atom of In in InAs by 1.2 Å, and another search could end elsewhere.", "The comparison with measurements had no search of the whole zone, and took every spin–orbit shift from r²SCAN, so it doesn't test how the edges of InAs are found here."]}, "run_times": ["structure search with the learned potential PET-MAD and D3 (208 atoms): 325 s on 16 vCPUs (Intel Xeon).", "r²SCAN+rVV10 potentials and edges of a bulk crystal in our DFT code, 2 runs (2 to 8 atoms): 4 to 24 s each on 16 vCPUs (AMD EPYC, Intel Xeon).", "HSE06 band edges of a bulk crystal in our DFT code, 2 runs (2 to 8 atoms): 6 s each on 16 vCPUs (AMD EPYC).", "r²SCAN+rVV10 relaxation of a slab in our DFT code, 3 runs (88 to 208 atoms): 102 to 2,294 s each on 16 vCPUs (Intel Xeon).", "r²SCAN+rVV10 single point of a slab in our DFT code, 3 runs (88 to 208 atoms): 131 to 736 s each on 16 vCPUs (AMD EPYC, Intel Xeon).", "HSE06 band edges of Na₃P, at listed points and over the zone, in our DFT code (8 atoms): 9 s on 16 vCPUs (AMD EPYC).", "HSE06 band edges of InAs, at listed points and over the zone, in our DFT code (2 atoms): 9 s on 16 vCPUs (AMD EPYC).", "HSE06 band edges of InAs over the zone, without and with spin–orbit coupling, each started from r²SCAN, in our DFT code (2 atoms): 99 s on 16 vCPUs (Intel Xeon)."]}